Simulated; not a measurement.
{"formula": "ScNb3(PO4)6", "space_group": "R3", "property": "Bader charges", "method": {"name": "r²SCAN, with Bader's analysis of the density", "program": "our DFT code", "known_error": "In our tests on over 100 crystals, our DFT code's and VASP's mean charges of an element differed by 0.01 e in the median, and by about 0.3 e at most, in perchlorates, where our DFT code's match a calculation with all the electrons."}, "notes": ["Sites are numbered by element in the order of the structure's list, and are given only where an element's atoms differ by 0.05 e or more.", "A Bader charge is not an oxidation state: in a salt it's usually smaller, and in an alloy it also counts how the atoms share the space.", "Our own script averages the atoms' charges, and gives any maximum of the density on a bond between two like atoms of a non-metal or metalloid to those atoms.", "The remaining notes are on the crystal's structure and ground state.", "In a wide-gap oxide of Ti, V, Nb, Ta, Mo or W, the gap in r²SCAN is typically 0 to 15% below the measured edge of absorption, by our tests."], "values": {"mean_charges_e": {"Sc": 2.25, "Nb": 3.04, "P": 3.92, "O": -1.45}, "charges_of_unlike_sites_e": {"O1": -1.41, "O2": -1.53, "O3": -1.41, "O4": -1.42, "O5": -1.45, "O6": -1.45, "O7": -1.52, "O8": -1.44}, "mean_basin_volumes_Å3": {"Sc": 8.2, "Nb": 8.8, "P": 2.8, "O": 16.6}}, "structure": {"cell": {"a": 8.711, "c": 22.329}, "sites": [["Sc", "3a", 0, 0, 0.001], ["Nb", "3a", 0, 0, 0.2197], ["Nb", "3a", 0, 0, 0.5017], ["Nb", "3a", 0, 0, 0.7189], ["P", "9b", 0.0516, 0.3858, 0.7764], ["P", "9b", 0.0561, 0.6724, 0.2777], ["O", "9b", 0.0254, 0.8317, 0.2695], ["O", "9b", 0.0503, 0.2128, 0.0566], ["O", "9b", 0.0478, 0.2071, 0.7667], ["O", "9b", 0.1462, 0.4761, 0.1217], ["O", "9b", 0.1539, 0.668, 0.2211], ["O", "9b", 0.161, 0.4708, 0.8335], ["O", "9b", 0.1642, 0.7167, 0.6179], ["O", "9b", 0.1806, 0.7161, 0.3321]], "relaxed_in": "r²SCAN", "starting_structure": "a guess, made by putting other elements into another crystal's structure, and relaxing or resizing it with learned potentials"}, "ground_state": {"method": "r²SCAN", "program": "our DFT code", "energy_above_hull_meV_per_atom": 0, "magnetic_order": "none"}, "notes_on_the_results": {"notes": ["The basins leave out 8% of the cell, where the density is under 0.001 electrons per bohr³."]}, "run_times": {"this_property": ["Our DFT code, r²SCAN single point with Bader charges (34 atoms, 98 k-points): 23 s on 16 vCPUs (AMD EPYC)."]}}